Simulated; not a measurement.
{"material": "F-43m ZnTe(100) on I4/mmm K₂UO₄(001)", "family": "junctions of semiconductors and insulators", "design": {"substrate": "K2UO4", "film": "ZnTe", "fit": 1}, "method": "One abrupt interface between two stoichiometric slabs in vacuum, at 0 K, with the film strained to the substrate. Indices are on the axes of each space group's standard setting. Each crystal was relaxed beforehand in r²SCAN+rVV10 in VASP. The learned potential PET-MAD ranked its faces and endings, and with D3 chose the arrangement, and but for magnetic metals and some other magnets set the film's thinning and inner displacements and each slab's far face, which DFT holds as they are. r²SCAN+rVV10 in our DFT code (PAW, 480 eV, dipole correction) relaxed up to 6 Å on each side of the interface, and the same atoms of each slab alone, for up to three pairs of endings. The values are those of the pair with the highest work of separation less the cost of its two cuts, which is the potential's less what the bare slabs gain in DFT. Band edges are those of the unstrained bulk crystals in HSE06, plus any spin–orbit shift from r²SCAN in VASP, lined up by the atoms' potentials in each slab's middle, and followed to the interface along any field there.", "check_against_measurements": {"summary": "The valence offsets were compared with published measurements on 103 pairs, whatever face was measured, and the conduction offsets on 40, many of them derived from measured gaps. They were 0.91 and 0.93 eV off (root mean square). Half of the valence offsets were within 0.38 eV, but 19 missed by over 1 eV, and the worst by 3.9 eV. Sorted afterwards, those with a face that is said to be made neutral by a partly filled plane, or with a warning of a field, did no better than predicting no change, and those with a gap of over 6 eV were about 1.2 eV off. The work and the dipole are unchecked. About a fifth of the library was added after this comparison: most of its magnets, ordered alloys and semimetals, every crystal of over 24 atoms, and those with Pr, Nd or a noble gas.", "properties": {"valence offset": {"bar": "missed, with a mean error in a change of 0.92 eV, against a bar of 0.35 and 1.76 for predicting no change", "least_change_taken_as_resolved": "0.95 eV"}, "conduction offset": {"bar": "missed, with a mean error in a change of 0.70 eV, against a bar of 0.35 and 1.42 for predicting no change", "least_change_taken_as_resolved": "0.95 eV"}}}, "known_limit": "Our DFT code often warns that a k-mesh, which is shifted off Γ, lacks the crystal's symmetry. For 107 bulk crystals with that warning, the HSE06 gaps were within 0.1 eV of VASP's. Its effect on the slabs is untested.", "warnings": ["Nothing tests how far the two crystals would react in time, or whether this interface could be grown. Other faces, endings or oxygen contents can give very different values."], "caution": "Some of these results are doubtful; see the notes after them.", "substrate": {"formula": "K2UO4", "space_group": "I4/mmm", "lattice_lengths_A": [4.313, 4.313, 13.158], "face": "(001)", "cells_in_the_ending": 1, "outer_planes_before_relaxing": "KO, UO₂ at 2.0 Å", "on_the_relaxed_bare_face": "each element's outermost atom lies at a depth of 0.0 Å for K, 0.0 Å for O and 2.0 Å for U", "hse06_gap_eV": 3.28, "r2scan_rvv10_gap_without_spin_orbit_coupling_eV": 2.23, "spin_orbit_coupling_included": true, "bare_ionisation_energy_eV": 4.66, "bare_electron_affinity_eV": 1.38}, "film": {"formula": "ZnTe", "space_group": "F-43m", "lattice_lengths_A": [6.085, 6.085, 6.085], "face": "(100)", "cells_in_the_ending": 2, "outer_planes_before_relaxing": "Zn, Te₂ at 1.5 Å", "on_the_relaxed_bare_face": "each element's outermost atom lies at a depth of 0.0 Å for Zn and 0.0 Å for Te", "note": "The lattice lengths are the unstrained crystal's, and the bare levels the strained film's.", "hse06_gap_eV": 2.03, "r2scan_rvv10_gap_without_spin_orbit_coupling_eV": 1.83, "spin_orbit_coupling_included": true, "bare_ionisation_energy_eV": 5.18, "bare_electron_affinity_eV": 3.15}, "fit": "2 cells of ZnTe(100) on 2 of K₂UO₄(001), with [001] along [1-10], in 37.2 Å² and 66 atoms; the film is strained by +0.2% and +0.2% in the plane and −0.3% along its normal", "values": {"valence_offset_eV": 2.17, "conduction_offset_eV": 0.92, "work_of_separation_J_per_m2": 0.61, "shortest_distance_across_A": 1.97, "interface_dipole_eV": 2.7, "alignment": "staggered (type II), with the lower conduction edge in K₂UO₄ and the higher valence edge in ZnTe"}, "standard_errors": {}, "definitions": {"valence_offset_eV": "The film's valence edge less the substrate's.", "conduction_offset_eV": "The film's conduction edge less the substrate's.", "work_of_separation_J_per_m2": "The energy to part the interface into two relaxed slabs, with the film still strained.", "shortest_distance_across_A": "The shortest distance between an atom of the substrate and one of the film.", "interface_dipole_eV": "How far joining raises the film's levels against the substrate's, from where a common vacuum level puts them."}, "search": ["the learned potential PET-MAD, with D3's dispersion, relaxed 32 placings of 2 pairs of endings, and has a work of separation of 0.68 J/m² for this one", "K₂UO₄ ends, before relaxing and in one cell of its face, in KO, UO₂ at 2.0 Å", "ZnTe(100) is made neutral by a partly filled outer plane, and ends, before relaxing and in 2 cells of its face, in Zn, Te₂ at 1.5 Å"], "other_endings": ["in the same DFT with ZnTe ending in Te, Zn₂ at 1.5 Å, which ranks 0.66 J/m² behind: valence offset −1.06 eV, conduction offset −2.31 eV, dipole +0.45 eV and work of separation 0.17 J/m², with a bare ionisation energy of 6.17 eV for ZnTe and Te–K nearest across (its joined cell's furthest atom, of Zn, moved 0.58 Å)"], "bonding": "shortest distance across 1.97 Å (Zn–O, the film's atom first); contacts within 1.17 times their covalent radii and 0.7 Å of both atoms' shortest: Zn–O 2.7 per nm² at 1.97 Å, Te–K 10.8 per nm² at 3.57–3.60 Å", "structure": {"cell_A": [[4.313, 4.313, 0.0], [-4.313, 4.313, 0.0], [0.0, 0.0, 50.4]], "symbols": "K O U O O O K K O U O O O K K O U O O O K K O U O O O K K O U O O O K K O U O O O K Zn Te Te Zn Zn Te Te Zn Zn Te Te Zn Zn Te Te Zn Zn Te Te Zn Zn Te Te Zn", "substrate_atoms": 42, "positions_from_the_learned_potential_A": [[2.15, 2.16, 7.55], [-0.0, 0.01, 7.61], [4.31, 4.32, 9.52], [2.15, 4.31, 9.51], [-0.01, 6.47, 9.52], [-0.0, 0.0, 11.45], [2.16, 2.16, 11.52], [4.31, 4.31, 14.07], [2.16, 2.16, 14.13], [2.16, 2.16, 16.07], [-0.0, 6.47, 16.07], [2.16, 4.31, 16.07], [2.16, 2.16, 18.0], [0.0, 0.0, 18.06], [-2.15, 6.42, 20.61], [-4.1, 4.3, 20.66], [0.01, 8.62, 22.59], [-2.18, 4.3, 22.83], [0.01, 2.12, 22.59], [4.13, 4.31, 24.63], [2.14, 2.17, 24.66], [2.15, 6.47, 7.55], [-0.0, 4.32, 7.61], [-0.0, 4.32, 9.52], [-2.16, 4.31, 9.51], [-0.01, 2.16, 9.52], [-0.0, 4.32, 11.45], [-2.16, 2.16, 11.52], [-0.0, 4.31, 14.07], [2.16, 6.47, 14.13], [2.16, 6.47, 16.07], [-0.0, 2.16, 16.07], [-2.16, 4.31, 16.07], [2.16, 6.47, 18.0], [0.0, 4.31, 18.06], [-2.15, 2.19, 20.61], [-0.17, 4.31, 20.68], [0.02, 4.3, 22.59], [2.2, 4.3, 22.37], [0.0, 6.49, 22.6], [0.24, 4.3, 24.44], [2.13, 6.44, 24.66], [-0.06, 4.31, 42.85], [-2.49, 4.31, 42.79], [2.38, 4.31, 42.8], [2.1, 2.15, 41.21], [2.11, 6.46, 41.21], [-0.05, 2.16, 39.67], [-0.05, 6.45, 39.67], [-0.05, 4.31, 38.15], [4.26, 4.31, 38.15], [-2.2, 4.31, 36.63], [2.11, 4.31, 36.63], [2.11, 2.15, 35.12], [2.11, 6.46, 35.12], [-0.05, 2.15, 33.6], [-0.05, 6.46, 33.6], [-0.05, 4.31, 32.08], [4.26, 4.31, 32.08], [-2.21, 4.31, 30.58], [2.11, 4.31, 30.58], [2.11, 2.15, 29.06], [2.12, 6.47, 29.06], [-0.04, 2.34, 27.53], [-0.04, 6.28, 27.53], [4.24, 4.31, 26.56]], "relaxed_positions_A": [[2.15, 2.16, 7.55], [-0.0, 0.01, 7.61], [4.31, 4.32, 9.52], [2.15, 4.31, 9.51], [-0.01, 6.47, 9.52], [-0.0, 0.0, 11.45], [2.16, 2.16, 11.52], [4.31, 4.31, 14.07], [2.16, 2.16, 14.13], [2.16, 2.16, 16.07], [0.0, 6.47, 16.07], [2.16, 4.31, 16.07], [2.16, 2.16, 18.0], [0.0, 0.0, 18.06], [-2.15, 6.42, 20.64], [-4.14, 4.31, 20.7], [0.0, 8.62, 22.64], [-2.18, 4.31, 22.81], [0.0, 2.12, 22.62], [4.15, 4.31, 24.67], [2.14, 2.17, 24.71], [2.15, 6.47, 7.55], [-0.0, 4.32, 7.61], [-0.0, 4.32, 9.52], [-2.16, 4.31, 9.51], [-0.01, 2.16, 9.52], [-0.0, 4.32, 11.45], [-2.16, 2.16, 11.52], [0.0, 4.31, 14.07], [2.16, 6.47, 14.13], [2.16, 6.47, 16.07], [0.0, 2.16, 16.07], [-2.16, 4.31, 16.07], [2.16, 6.47, 18.0], [0.0, 4.31, 18.06], [-2.15, 2.19, 20.64], [-0.15, 4.31, 20.7], [0.01, 4.31, 22.61], [2.2, 4.31, 22.45], [0.0, 6.49, 22.63], [0.19, 4.31, 24.45], [2.14, 6.44, 24.71], [-0.06, 4.31, 42.91], [-2.49, 4.31, 42.86], [2.38, 4.31, 42.87], [2.11, 2.15, 41.27], [2.11, 6.46, 41.28], [-0.05, 2.17, 39.74], [-0.05, 6.45, 39.74], [-0.05, 4.31, 38.22], [4.27, 4.31, 38.22], [-2.2, 4.31, 36.7], [2.11, 4.31, 36.7], [2.11, 2.15, 35.18], [2.11, 6.47, 35.18], [-0.05, 2.15, 33.67], [-0.05, 6.47, 33.67], [-0.05, 4.31, 32.15], [4.27, 4.31, 32.15], [-2.21, 4.31, 30.64], [2.12, 4.31, 30.64], [2.11, 2.15, 29.13], [2.11, 6.47, 29.13], [-0.04, 2.34, 27.57], [-0.04, 6.27, 27.57], [4.24, 4.31, 26.64]], "largest_force_eV_per_A": 0.066}, "notes_on_the_results": {"warnings": ["ZnTe's bare levels, and so the dipole, are those of its partly filled plane, and may be far from a real surface's. So may the line-up, where the crystals hardly bond.", "Alone, the slab of ZnTe has rearranged, moving an atom of Zn by 1.4 Å. Its bare levels are that slab's, and the work is measured against it."]}, "run_times": ["structure search with the learned potential PET-MAD and D3 (66 atoms): 109 s on 16 vCPUs (Intel Xeon).", "r²SCAN+rVV10 potentials and edges of a bulk crystal in our DFT code (7 atoms): 7 s on 16 vCPUs (AMD EPYC).", "HSE06 band edges of a bulk crystal in our DFT code (7 atoms): 39 s on 16 vCPUs (AMD EPYC).", "r²SCAN+rVV10 potentials and edges of a bulk crystal in our DFT code (2 atoms): 4 s on 16 vCPUs (AMD EPYC).", "HSE06 band edges of a bulk crystal in our DFT code (2 atoms): 26 s on 16 vCPUs (Intel Xeon).", "r²SCAN+rVV10 relaxation of a slab in our DFT code, 3 runs (42 to 66 atoms): 219 to 1,898 s each on 16 vCPUs (AMD EPYC).", "r²SCAN+rVV10 single point of a slab in our DFT code, 3 runs (42 to 66 atoms): 83 to 321 s each on 16 vCPUs (AMD EPYC).", "r²SCAN+rVV10 relaxation of a slab in our DFT code, 2 runs (24 atoms): 23 to 41 s each on 16 vCPUs (AMD EPYC).", "r²SCAN+rVV10 single point of a slab in our DFT code, 2 runs (24 atoms): 15 to 28 s each on 16 vCPUs (AMD EPYC, Intel Xeon)."]}